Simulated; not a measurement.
{"formula": "SrCaZnAs2", "space_group": "Cmc2_1", "property": "Seebeck coefficient against doping and temperature", "of": {"carriers": "holes"}, "method": {"name": "Boltzmann equation at a constant relaxation time, on HSE06's bands with spin–orbit coupling, as our own script fitted them to its levels and r²SCAN's", "program": "The DFT code and BoltzTraP2 26.3.1", "known_error": "In our tests on 16 doped crystals with gaps under 1 eV in r²SCAN, it missed 66 measured coefficients by 20 μV/K in the median, and nine in ten by under 70. Our checks add no k-points between the lines that a note describes, so a value can occasionally be off by several times what they show, above all where many bands cross near an edge, as in a supercell."}, "notes": ["Each mass is that of one parabolic band with as many holes and the same conductivity or Seebeck coefficient.", "The values without an axis are for grains of all orientations side by side.", "While one sign of carrier conducts, the coefficient depends on how the relaxation time changes with energy, and not on its length. The second set of values has scattering in proportion to the density of states, which in doped crystals missed measurements by more, nearly always falling short, and sometimes had the wrong sign.", "Doping only moves the Fermi level in the static crystal's bands, which is crude at 10²¹ per cm³. Phonon drag and polarons are left out, and whether the crystal can be so doped or so heated isn't calculated."], "caution": "The crystal's structure or ground state is in some doubt; see the notes after the results.", "structure": {"cell": {"a": 4.261, "b": 16.57, "c": 6.993}, "sites": [["Sr", "4a", 0, 0.2024, 0], ["Ca", "4a", 0, 0.025, 0.3083], ["Zn", "4a", 0, 0.408, 0.1511], ["As", "4a", 0, 0.1641, 0.5573], ["As", "4a", 0, 0.44, 0.5195]], "relaxed_in": "r²SCAN+rVV10", "starting_structure": "a guess, made by putting other elements into another crystal's structure, and relaxing or resizing it with learned potentials"}, "values": {"net_doping_per_cm3": [1e+18, 1e+19, 1e+20, 1e+21], "seebeck_coefficient_microvolt_per_K": {"300 K": [396, 212, 90, 33], "600 K": [521, 327, 162, 64], "900 K": [596, 400, 219, 91]}, "seebeck_coefficient_with_scattering_by_density_of_states_microvolt_per_K": {"300 K": [330, 145, 36, 9], "600 K": [433, 240, 83, 19], "900 K": [499, 305, 129, 31]}, "seebeck_coefficient_by_axis_microvolt_per_K": {"a": {"300 K": [407, 223, 96, 34], "600 K": [534, 340, 171, 67], "900 K": [607, 412, 229, 97]}, "b": {"300 K": [428, 240, 94, 33], "600 K": [535, 339, 161, 63], "900 K": [598, 401, 214, 90]}, "c": {"300 K": [380, 196, 82, 33], "600 K": [505, 312, 155, 61], "900 K": [585, 390, 212, 84]}}, "conductivity_over_relaxation_time_1e18_per_ohm_m_s": {"300 K": [0.066, 0.62, 5.1, 34], "600 K": [0.054, 0.53, 4.8, 33], "900 K": [0.047, 0.46, 4.3, 32]}, "conductivity_over_relaxation_time_by_axis_1e18_per_ohm_m_s": {"a": {"300 K": [0.062, 0.6, 5.5, 41], "600 K": [0.056, 0.56, 5.3, 41], "900 K": [0.052, 0.51, 4.9, 40]}, "b": {"300 K": [0.032, 0.32, 3.4, 18], "600 K": [0.031, 0.31, 3.0, 19], "900 K": [0.028, 0.28, 2.7, 18]}, "c": {"300 K": [0.1, 0.94, 6.5, 42], "600 K": [0.074, 0.72, 6.0, 40], "900 K": [0.06, 0.6, 5.4, 38]}}, "undoped_seebeck_coefficient_microvolt_per_K": {"600 K": -269, "900 K": -214}, "undoped_seebeck_coefficient_with_scattering_by_density_of_states_microvolt_per_K": {"600 K": -437, "900 K": -374}, "undoped_seebeck_coefficient_by_axis_microvolt_per_K": {"a": {"600 K": -661, "900 K": -471}, "b": {"600 K": 176, "900 K": 178}, "c": {"600 K": 338, "900 K": 163}}, "undoped_conductivity_over_relaxation_time_1e18_per_ohm_m_s": {"600 K": 2.3e-05, "900 K": 0.0024}, "undoped_conductivity_over_relaxation_time_by_axis_1e18_per_ohm_m_s": {"a": {"600 K": 4e-05, "900 K": 0.0043}, "b": {"600 K": 9.2e-06, "900 K": 0.00092}, "c": {"600 K": 1.9e-05, "900 K": 0.0019}}, "undoped_carriers_of_each_sign_per_cm3": {"600 K": 160000000000000.0, "900 K": 1.9e+16}, "fermi_level_below_the_valence_band_top_eV": {"300 K": [-0.06, 0.01, 0.13, 0.39], "600 K": [-0.18, -0.05, 0.1, 0.38], "900 K": [-0.33, -0.15, 0.05, 0.36]}, "conductivity_mass_in_electron_masses": {"300 K": [0.43, 0.45, 0.55, 0.84], "600 K": [0.52, 0.53, 0.59, 0.85], "900 K": [0.6, 0.61, 0.65, 0.87]}, "seebeck_mass_in_electron_masses": {"300 K": [0.47, 0.5, 0.68, 1.1], "600 K": [0.62, 0.63, 0.74, 1.1], "900 K": [0.74, 0.75, 0.81, 1.1]}, "highest_power_factor_over_relaxation_time_1e10_W_per_m_K2_s": {"300 K": 4.2, "600 K": 14, "900 K": 27}, "doping_at_that_power_factor_per_cm3": {"300 K": 1e+20, "600 K": 3e+20, "900 K": 6e+20}, "seebeck_coefficient_at_that_power_factor_microvolt_per_K": {"300 K": 77, "600 K": 100, "900 K": 113}, "with_a_coefficient_of_at_least_100_microvolt_per_K": {"highest_power_factor_over_relaxation_time_1e10_W_per_m_K2_s": {"300 K": 4.0}, "doping_at_that_power_factor_per_cm3": {"300 K": 8e+19}, "seebeck_coefficient_at_that_power_factor_microvolt_per_K": {"300 K": 100}}, "gap_of_these_bands_eV": 1.24}, "ground_state": {"method": "r²SCAN+rVV10", "program": "dft", "energy_above_hull_meV_per_atom": 0, "magnetic_order": "none"}, "notes_on_the_results": {"notes": ["The bands are r²SCAN's, corrected by a fit to HSE06's own levels at 66 k-points. Near the edges the fit misses a point that is left out of it by about 4 meV, on average.", "The bands have a gap of 1.24 eV, against a gap of 0.98 eV in r²SCAN with spin–orbit coupling.", "Within 0.3 eV of their top, the valence bands have maxima at Γ (one valley) and at Γ (one valley, 0.09 eV lower).", "The sums count the calculated bands' states within 1.2 eV of the band edges, with BoltzTraP2's limit on the Fermi function's argument (fd._FD_XMAX) set to 60. For the second set, our script finds the mean squared velocity at each energy in bins of 0.005 meV, on up to eight randomly shifted k-meshes.", "BoltzTraP2 interpolated the bands from 366 k-points that symmetry leaves distinct, and misses further points near the edges by about 1 meV. The crystal's lattice planes lie up to 8.3 Å apart, so each k-point near a band edge was put on a line of 12 across the zone, at right angles to those planes. As a check, the sums were repeated with lines of half as many, and with a Fourier series that is smoother from one line to the next, each time with other random shifts. That changes the given tables of Seebeck coefficients and conductivities by 4% or less, with a coefficient's size taken as at least 86 μV/K and at most 500.", "The undoped values hang on the gap, and the coefficient above all on the assumption that electrons and holes have the same relaxation time. At 600 and 900 K they hold only for a perfect crystal, since a real one's defects can outnumber so few carriers. At 300 K so few carriers cross the gap that they aren't given.", "The highest power factor is sought among the dopings of 10¹⁷ to 10²¹ per cm³ that give the coefficient the carriers' own sign, and leave the Fermi level within 0.5 eV of the gap. At 300 K its coefficient is under 100 μV/K in size, so the carriers' own conduction of heat would leave a poor thermoelectric.", "The remaining notes are on the crystal's structure and ground state.", "At its size, the gap in r²SCAN+rVV10 is typically 20 to 40% too narrow, by our tests, and can be under half the real one."]}, "run_times": {"this_property": ["r²SCAN single point, 2 runs (10 atoms): 14 s (48 k-points) and 22 s (162 k-points) on 4 vCPUs (AMD EPYC).", "r²SCAN single point with band energies, 2 runs (10 atoms, 48 k-points): 11 s (bands at 8 k-points) and 29 s (bands at 67 k-points) on 4 vCPUs (AMD EPYC).", "r²SCAN+SOC single point with band energies, 6 runs (10 atoms, 48 k-points): from 14 s (bands at 7 k-points) to 43 s (bands at 90 k-points) on 16 vCPUs (AMD EPYC), summing to 2.5 min.", "Gaussian-process model of a hybrid's correction to the bands, 5 runs: 1 to 2 s each on 4 vCPUs (AMD EPYC), summing to 8 s.", "HSE06+SOC single point with band energies, 5 runs (10 atoms, 36 k-points, light settings): from 94 s (bands at 9 k-points) to 1.7 min (bands at 12 k-points) on 32 vCPUs (AMD EPYC), summing to 8.3 min.", "r²SCAN+SOC single point with band energies, 2 runs (10 atoms, 48 k-points, bands at 87 k-points): 94 s to 1.7 min each on 16 vCPUs (Intel Xeon).", "BoltzTraP2, band interpolation and Boltzmann transport, 3 runs (10 atoms, 14 bands): from 16 s to 27 s (both of those: 366 irreducible k-points) on 4 vCPUs, summing to 67 s.", "BoltzTraP2, band interpolation and search for valleys (10 atoms, 14 bands, 198 irreducible k-points): 10 s on 4 vCPUs (Intel Xeon).", "Together these used 6.1 vCPU-hours."]}}